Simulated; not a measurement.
{"property": "energy of a planar fault", "host": "Mg", "host_structure": "hcp", "fault": "coherent twin boundary on (1 0 -1 2)", "series": ["The coherent twin boundary on (1 0 -1 2) in hcp crystals", "Planar faults in hcp Mg"], "definition": "The energy is the excess over the perfect crystal, for each unit of the fault's area. The crystal is mirrored across the boundary.", "method": "r²SCAN, with plane waves and PAW, in a periodic cell of 36 atoms with no vacuum, and two boundaries in its 34 Å. The learned potential PET-MAD relaxed 40 shaken starts, of which 36 covered the two sides' translations, and 4 in cells doubled in the plane. r²SCAN relaxed the ideal structure, the potential's lowest and a shake of the best, with the atoms and the cell's third vector free. No atom was added or removed. The plane waves faded out smoothly about a cutoff of 300 eV, with Gaussian smearing of 0.2 eV, and energies are taken to zero width. It was relaxed on 13×6×2 k-points, and its energy is on 26×11×3. The DFT code's search for lower electronic states ran on each final structure, on the coarser mesh, and included magnetic ones. PBEsol, RPBE and LDA repeated it as single points on r²SCAN's structures, at 300, 300 and 300 eV. The structures were scaled by 0.999 for PBEsol, 1.016 for RPBE and 0.986 for LDA, which brings the pure host to that functional's own volume. There is no spin–orbit coupling, and no vibration or temperature. Neighbours are listed out to 3.86 Å, or to 1.22 times the nearest one's distance if that is more.", "known_errors": "Boundaries of this sort haven't been checked against measurements. Cells half as long again moved 14 faults' energies by 1.2 mJ/m² (0.5%) on average, and at most by 9 (2.5%). A search with about three times the starts changed none of 19 boundaries drawn at random. A metal's expansion is an estimate, corrected by the finer mesh's stress and a guessed stiffness, and can differ by 0.05 Å from its relaxed structure's.", "fault_energy_mJ_per_m2": {"r2SCAN": 146, "PBEsol": 129, "RPBE": 120, "LDA": 133}, "agreement": "The methods agree on the sign. They span 26, or 20% of their mean size.", "at_the_fault_r2SCAN": {"energy_for_each_cell_of_the_plane_meV": 219.1, "area_of_that_cell_ang2": 24.0, "on_the_coarser_mesh_mJ_per_m2": 150, "expansion_along_the_normal_ang": 0.03, "nearest_inequivalent_atoms": [{"element": "Mg", "height_ang": -5.36, "neighbours_ang": "1 Mg at 3.137, 6 Mg at 3.165, 4 Mg at 3.180, 1 Mg at 3.203"}, {"element": "Mg", "height_ang": -4.03, "neighbours_ang": "1 Mg at 3.152, 4 Mg at 3.180, 4 Mg at 3.196, 2 Mg at 3.213, 1 Mg at 3.233"}, {"element": "Mg", "height_ang": -3.52, "neighbours_ang": "4 Mg at 3.091, 2 Mg at 3.141, 1 Mg at 3.152, 2 Mg at 3.165, 2 Mg at 3.180, 1 Mg at 3.556"}, {"element": "Mg", "height_ang": -2.24, "neighbours_ang": "2 Mg at 3.042, 2 Mg at 3.092, 1 Mg at 3.137, 2 Mg at 3.180, 2 Mg at 3.196, 2 Mg at 3.293, 1 Mg at 3.480"}, {"element": "Mg", "height_ang": -1.58, "neighbours_ang": "2 Mg at 3.079, 2 Mg at 3.089, 1 Mg at 3.169, 2 Mg at 3.180, 2 Mg at 3.196, 2 Mg at 3.222, 1 Mg at 3.480"}, {"element": "Mg", "height_ang": 0.0, "neighbours_ang": "4 Mg at 3.042, 4 Mg at 3.079, 1 Mg at 3.126, 2 Mg at 3.180"}, {"element": "Mg", "height_ang": 0.0, "neighbours_ang": "1 Mg at 3.126, 2 Mg at 3.180, 4 Mg at 3.222, 4 Mg at 3.293, 2 Mg at 3.556"}]}, "starts_on_the_coarser_mesh_r2SCAN": [{"start": "the ideal structure", "atoms": 36, "energy_mJ_per_m2": 150, "sideways_move_from_the_ideal_ang": 0.0, "ended": "as the one given"}, {"start": "the potential's lowest", "atoms": 36, "energy_mJ_per_m2": 153, "sideways_move_from_the_ideal_ang": 1.21}, {"start": "the potential's lowest", "atoms": 36, "energy_mJ_per_m2": 152, "sideways_move_from_the_ideal_ang": 0.36}, {"start": "a shake of the best", "atoms": 36, "energy_mJ_per_m2": 150, "sideways_move_from_the_ideal_ang": 0.03}], "perfect_crystal_r2SCAN": {"space_group": "P6_3/mmc (194)", "unstrained_cell_to_which_the_indices_refer": {"a_ang": 3.18, "b_ang": 3.18, "c_ang": 5.157, "alpha": 90.0, "beta": 90.0, "gamma": 120.0}, "bulk_modulus_at_fixed_shape_and_sites_GPa": 40, "atoms": [{"element": "Mg", "neighbours_ang": "6 Mg at 3.166, 6 Mg at 3.180"}]}, "structure_r2SCAN": {"space_group": "Pmmn (59)", "cell_ang": [[3.18, 0.0, 0.0], [0.0, 7.546, 0.0], [0.0, 0.0, 33.98]], "atoms_ang": ["Mg 1.590 4.727 0.597", "Mg 1.590 0.286 1.222", "Mg 0.000 2.698 2.472", "Mg 0.000 5.839 3.098", "Mg 1.590 0.705 4.428", "Mg 1.590 3.815 4.940", "Mg 0.000 6.137 6.221", "Mg 0.000 2.008 6.875", "Mg 1.590 7.446 8.459", "Mg 1.590 4.320 8.459", "Mg 0.000 2.008 10.044", "Mg 0.000 6.137 10.698", "Mg 1.590 3.815 11.979", "Mg 1.590 0.705 12.491", "Mg 0.000 5.839 13.821", "Mg 0.000 2.698 14.447", "Mg 1.590 0.286 15.696", "Mg 1.590 4.727 16.321", "Mg 0.000 2.299 17.587", "Mg 0.000 6.740 18.212", "Mg 1.590 4.328 19.461", "Mg 1.590 1.187 20.088", "Mg 0.000 6.321 21.418", "Mg 0.000 3.211 21.929", "Mg 1.590 0.889 23.210", "Mg 1.590 5.018 23.865", "Mg 0.000 2.706 25.449", "Mg 0.000 7.125 25.449", "Mg 1.590 5.018 27.034", "Mg 1.590 0.889 27.688", "Mg 0.000 3.211 28.969", "Mg 0.000 6.321 29.481", "Mg 1.590 1.187 30.810", "Mg 1.590 4.328 31.437", "Mg 0.000 6.740 32.686", "Mg 0.000 2.299 33.311"]}, "run_times": ["r²SCAN relaxation of the perfect crystal, in the DFT code (2 atoms): 12 s on 8 vCPUs (AMD EPYC).", "a search of a boundary's structures on the learned potential PET-MAD (36 atoms): 86 s on 16 vCPUs (AMD EPYC).", "r²SCAN relaxation of a fault, with single points of it and of the perfect crystal, in the DFT code (36 atoms): 365 s on 16 vCPUs (Intel Xeon).", "PBEsol search for the perfect crystal's volume, in the DFT code (2 atoms): 4 s on 8 vCPUs (AMD EPYC).", "PBEsol single points on r²SCAN's structures, in the DFT code (36 atoms): 114 s on 16 vCPUs (AMD EPYC).", "RPBE search for the perfect crystal's volume, in the DFT code (2 atoms): 5 s on 8 vCPUs (AMD EPYC).", "RPBE single points on r²SCAN's structures, in the DFT code (36 atoms): 250 s on 16 vCPUs (Intel Xeon).", "LDA search for the perfect crystal's volume, in the DFT code (2 atoms): 5 s on 8 vCPUs (AMD EPYC).", "LDA single points on r²SCAN's structures, in the DFT code (36 atoms): 98 s on 16 vCPUs (Intel Xeon)."]}